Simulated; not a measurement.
{"property": "nucleation of a metal on a surface: a small cluster, flat against heaped", "metal": "Pd", "atoms": 2, "substrate": "bare AlN(10-10)", "series": ["Pd clusters on bare AlN(10-10), by the number of atoms", "Clusters of 2 atoms on bare AlN(10-10), by the metal", "Clusters of 2 Pd atoms, by the substrate"], "slab": "The slab was cut from the bulk crystal, with 4 bilayers and a bare, relaxed back. The lowest 2 are held. Its cell has 96 atoms.", "method": "Plane-wave PAW DFT, with a dipole correction, a 2×2 k-mesh and 0.03 eV of Gaussian smearing, from which the energies are extrapolated to none. r²SCAN+rVV10 (cutoff 510 eV) chose the structures. PBEsol (510 eV) and rev-vdW-DF2 (510 eV) relaxed those again wherever they give a value, with no wider search. All are on r²SCAN+rVV10's lattice. HSE06+D3(BJ) (510 eV) gives single points on r²SCAN+rVV10's structures. In the DFT code each final energy had a search for lower electronic states with collinear spins, which doesn't try every magnetic order. There is no spin–orbit, zero-point or thermal term, and no vibrations were calculated. The free atom is in each method's lowest state, which needn't be the real atom's.", "search": "The learned potentials PET-MAD-S v1.6.0 and PET-OMat-S v1.0.0 (with D3) and a third one relaxed 350 random, grown and altered starts, and any that split or came within 4.3 Å of its periodic image was dropped. r²SCAN+rVV10 at 450 eV on a 1×1 k-mesh shifted off Γ began to relax 9 of their low structures, and went on with 1, of which 1 had the full settings. A potential also chose some of the relaxations' steps, but every structure here ends on DFT's own forces (at most 0.06 eV/Å, or 0.08 in the other relaxed methods).", "definitions": "A cluster is heaped if an atom sits on top of others, or stands over 1.2 Å above one and clearly further from the slab, so an upright one counts. Any other is called flat, and can be tilted, puckered or even three-dimensional. Either may be a saddle. One under which a bond of the slab has parted counts apart, as reacted. Reactions, alloying and defects weren't searched for. But for their difference, the energies are of the lower of flat and heaped, and a positive binding is a gain.", "known_errors": "This method missed our own marks against measurements. In r²SCAN+rVV10, dimers' binding on metals had a median error of 47% (0.09 eV; always guessing the measured median gives 34%), too strong in 6 of 14, with the right sign in 10 of 11 changes over 0.1 eV. Lone atoms' binding, nearly all on metals, had a median error of 26% (0.53 eV; always guessing the measured median gives 15%), too strong in 21 of 26, with the right sign in 48 of 62 changes over 0.1 eV. Whether the flat cluster of six is the lower gave the observed wetting in 50 of 59 pairs, and wrongly said 'wets' in 9 and 'does not wet' in 0, while guessing that metals alone are wetted gets 50. No nitride, silica or passivated face was among these. A search of twice the effort from another seed, on 25 random pairs of this sort, ended over 0.1 eV lower for 8 of 129 structures and as much higher for 1 (by at most 1.2 eV, or 11% of that one's binding against free atoms). It found 6 forms that the first hadn't, and missed 3. With a denser mesh (and a metal one layer thicker) or a wider sheet, the binding per atom of 12 clusters of four against free atoms moved by at most 0.09 eV (2%). Heaped less flat moved by at most 0.11 eV (10% of its mean size), but for one case whose new search missed the lowest heap, by 2.0 eV.", "doubts": ["Bulk Pd is magnetic in r²SCAN+rVV10, which the real metal isn't."], "energies_eV": {"binding per atom, against lone adatoms": {"r²SCAN+rVV10": 0.19, "PBEsol": 0.21, "rev-vdW-DF2": 0.17, "HSE06+D3(BJ)": 0.11}, "binding of the last atom, against a lone adatom": {"r²SCAN+rVV10": 0.37, "PBEsol": 0.41, "rev-vdW-DF2": 0.34, "HSE06+D3(BJ)": 0.22}, "energy per atom over the bulk metal": {"r²SCAN+rVV10": 1.2, "PBEsol": 1.18, "rev-vdW-DF2": 1.02}, "binding per atom, against free atoms": {"r²SCAN+rVV10": 3.24, "PBEsol": 3.27, "rev-vdW-DF2": 3.0, "HSE06+D3(BJ)": 2.84}}, "agreement_on_the_sign": {"binding per atom, against lone adatoms": "all 4 methods agree"}, "forms_not_found": {"heaped": "Of the heaped structures that r²SCAN+rVV10 followed, 1 became flat."}, "structures_in_r²SCAN+rVV10": {"surface_cell_ang": [[10.56, 0.0], [-4.69, 8.77]], "flat": {"shape": "a line", "raised_atoms": 0, "distances_between_neighbours_ang": [2.79], "each_atom's_nearest_in_the_slab_ang": ["N 2.11", "N 2.10"], "heights_over_the_clean_slab's_highest_atom_but_H_ang": [1.67, 1.67], "largest_move_of_a_slab_atom_but_H_ang": 0.21, "bader_charge_e": -0.52, "atoms'_Hirshfeld_moments_muB": [0.0, 0.0], "moment_of_the_cell_muB": 0.0, "highest_filled_and_lowest_empty_level_on_the_mesh_from_the_vacuum_eV": [-4.17, -3.4], "binding_within_the_cluster_lifted_off_and_frozen_eV": 1.22, "binding_of_that_frozen_cluster_to_the_slab_eV": 5.26, "distance_to_its_periodic_image_ang": 8.2, "atoms_from_its_middle_ang": ["Pd 1.23 0.66 0.00", "Pd -1.23 -0.66 0.00"], "nearest_slab_atoms_ang": ["N -0.75 -1.88 -1.64", "N 1.99 -0.42 -1.64", "Al 0.51 2.31 -1.69", "Al -2.19 0.87 -1.69", "Al 0.32 -0.59 -2.48", "Al -2.43 -2.10 -2.45", "Al 3.11 0.86 -2.45", "N -0.55 1.05 -2.59", "N -3.29 -0.43 -2.53", "N 2.20 2.50 -2.53"]}}, "states_in_HSE06+D3(BJ)": {"flat": {"moment_of_the_cell_muB": 0.0, "highest_filled_and_lowest_empty_level_on_the_mesh_from_the_vacuum_eV": [-4.6, -2.99]}, "clean slab": {"band_edges_from_the_vacuum_on_a_2x2_mesh_through_Gamma_eV": [-6.3, -2.43]}}, "lone_adatom": {"binding_against_the_free_atom_eV": {"r²SCAN+rVV10": 3.05, "PBEsol": 3.06, "rev-vdW-DF2": 2.83, "HSE06+D3(BJ)": 2.73}, "in_r²SCAN+rVV10": {"each_atom's_nearest_in_the_slab_ang": ["N 2.07"], "heights_over_the_clean_slab's_highest_atom_but_H_ang": [1.66], "largest_move_of_a_slab_atom_but_H_ang": 0.22, "bader_charge_e": -0.26, "atoms'_Hirshfeld_moments_muB": [0.0], "moment_of_the_cell_muB": 0.0, "highest_filled_and_lowest_empty_level_on_the_mesh_from_the_vacuum_eV": [-4.93, -3.07]}}, "free_atom's_unpaired_electrons": {"r²SCAN+rVV10": 0.0, "PBEsol": 0.0, "rev-vdW-DF2": 0.0, "HSE06+D3(BJ)": 0.0}, "bulk_metal_cohesive_energy_eV": {"r²SCAN+rVV10": 4.44, "PBEsol": 4.44, "rev-vdW-DF2": 4.02}, "clean_slab_in_r²SCAN+rVV10": {"band_edges_from_the_vacuum_on_a_2x2_mesh_through_Gamma_eV": [-5.83, -2.68]}, "run_times": ["relaxations with a learned potential, and not DFT, 5 runs (97 to 98 atoms): 1 to 15 s each on one shared H100.", "search for a cluster's structures on the learned potential PET-MAD-S v1.6.0, 2 runs (97 to 98 atoms): 147 to 365 s each on 8 vCPUs (AMD EPYC).", "search for a cluster's structures on the learned potential PET-OMat-S v1.0.0, 2 runs (97 to 98 atoms): 178 to 364 s each on 8 vCPUs (AMD EPYC).", "r²SCAN+rVV10 points of a first look at a cluster, in the DFT code, 9 runs (97 to 98 atoms): 70 to 233 s each on 8 vCPUs (AMD EPYC, AMD EPYC 9755, Intel Xeon).", "r²SCAN+rVV10 points of a first look at a cluster (first steps chosen on PET-MAD-S v1.6.0, corrected to them), in the DFT code, 4 runs (97 to 98 atoms): 111 to 162 s each on 8 vCPUs (AMD EPYC 9755, Intel Xeon).", "r²SCAN+rVV10 points of a first look at a cluster (first steps chosen on PET-OMat-S v1.0.0, corrected to them), in the DFT code, 4 runs (97 to 98 atoms): 82 to 279 s each on 8 vCPUs (AMD EPYC 9755, Intel Xeon).", "r²SCAN+rVV10 points that relax a cluster (first steps chosen on PET-MAD-S v1.6.0, corrected to them), in the DFT code, 2 runs (97 to 98 atoms): 36 to 53 s each on 8 vCPUs (AMD EPYC 9755, Intel Xeon).", "r²SCAN+rVV10 points that relax a cluster, with the search for lower states (first steps chosen on PET-MAD-S v1.6.0, corrected to them), in the DFT code (98 atoms): 345 s on 16 vCPUs (Intel Xeon).", "PBEsol points that relax a cluster, with the search for lower states (first steps chosen on PET-MAD-S v1.6.0, corrected to them), in the DFT code (98 atoms): 162 s on 16 vCPUs (Intel Xeon).", "rev-vdW-DF2 points that relax a cluster, with the search for lower states (first steps chosen on PET-MAD-S v1.6.0, corrected to them), in the DFT code (98 atoms): 167 s on 16 vCPUs (AMD EPYC 9755).", "HSE06+D3(BJ) single point of a cluster on its slab, with the search for lower states, in the DFT code, 2 runs (97 to 98 atoms): 463 to 1,021 s each on 32 vCPUs (AMD EPYC, Intel Xeon).", "r²SCAN+rVV10 single points of a cluster lifted off its slab, with the search for lower states, in the DFT code (2 atoms): 100 s on 8 vCPUs (AMD EPYC 9755).", "r²SCAN+rVV10 relaxation of a clean slab (96 atoms): 105 s on 16 vCPUs (AMD EPYC).", "test of whether clusters break a slab's bonds, on the learned potential PET-MAD-S v1.6.0 (100 atoms): 98 s on 4 vCPUs (Intel Xeon).", "test of whether clusters break a slab's bonds, on the learned potential PET-OMat-S v1.0.0 (100 atoms): 79 s on 4 vCPUs (Intel Xeon).", "drawing of a cluster's random starts, 14 runs (97 to 102 atoms): 2 to 6 s each on 4 vCPUs (AMD EPYC, Intel Xeon).", "r²SCAN+rVV10 points that relax a cluster, with the search for lower states, in the DFT code (97 atoms): 346 s on 16 vCPUs (AMD EPYC).", "PBEsol relaxation of a clean slab, 2 runs (96 atoms): 12 to 35 s each on 16 vCPUs (AMD EPYC).", "PBEsol points that relax a cluster, with the search for lower states, in the DFT code (97 atoms): 313 s on 16 vCPUs (Intel Xeon).", "rev-vdW-DF2 relaxation of a clean slab, 2 runs (96 atoms): 19 to 56 s each on 16 vCPUs (AMD EPYC).", "rev-vdW-DF2 points that relax a cluster, with the search for lower states, in the DFT code (97 atoms): 73 s on 16 vCPUs (AMD EPYC).", "r²SCAN+rVV10 single point of a clean slab, with the search for lower states, in the DFT code (96 atoms): 53 s on 16 vCPUs (AMD EPYC).", "r²SCAN+rVV10 states of a free atom in the DFT code (1 atoms): 108 s on 8 vCPUs (AMD EPYC).", "r²SCAN+rVV10 relaxation of a bulk metal in the DFT code (1 atoms): 13 s on 8 vCPUs (AMD EPYC).", "r²SCAN+rVV10 single point of a clean slab, for its band edges, in the DFT code (96 atoms): 10 s on one H200.", "PBEsol single point of a clean slab, with the search for lower states, in the DFT code (96 atoms): 61 s on 16 vCPUs (AMD EPYC).", "PBEsol states of a free atom in the DFT code (1 atoms): 21 s on 8 vCPUs (AMD EPYC).", "PBEsol relaxation of a bulk metal in the DFT code (1 atoms): 9 s on 8 vCPUs (AMD EPYC).", "rev-vdW-DF2 single point of a clean slab, with the search for lower states, in the DFT code (96 atoms): 62 s on 16 vCPUs (AMD EPYC).", "rev-vdW-DF2 states of a free atom in the DFT code (1 atoms): 38 s on 8 vCPUs (AMD EPYC).", "rev-vdW-DF2 relaxation of a bulk metal in the DFT code (1 atoms): 10 s on 8 vCPUs (AMD EPYC).", "HSE06+D3(BJ) single point of a clean slab, with the search for lower states, in the DFT code (96 atoms): 27 s on one H200.", "HSE06+D3(BJ) states of a free atom in the DFT code (1 atoms): 50 s on 8 vCPUs (Intel Xeon).", "HSE06+D3(BJ) single point of a clean slab, for its band edges, in the DFT code (96 atoms): 9 s on one H100."]}